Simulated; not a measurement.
{"series": "Wet etching by HF with H₃O⁺, with 3 further water molecules: Si–SiH₃, with OH or SiH₃ on the centre", "what_changes": "the number of SiH₃ groups on the centre", "about": "These values are gathered from the members' own records, and the series may have further members that aren't given here. A pair of members is compared in the methods that have both. The methods disagree on it if two put it in opposite orders, each by more than any stated margin, and it's otherwise too close to tell if one is within that margin. Signs are counted likewise. A percentage is null where the mean size is within the margin. Agreement between methods doesn't show that they're right.", "quantities": [{"quantity": "the free-energy barrier at 25 °C, in kJ/mol, as the largest rise from the separate reactants, their complex or an intermediate", "methods_and_checks": ["Each cluster is a free molecule, whose name gives the bond that breaks after a dash, or as atoms 1 and 2 of its SMILES, and one step's rate isn't a film's etch rate. The functionals' values are def2-TZVPD single points by PySCF 2.15.1, in SMD water unless another continuum is named, on B3LYP-D4's structures, which a learned potential proposed, and with B3LYP-D4's vibrations. Any CCSD(T) is Psi4 1.11's DLPNO, with MP2's correction to the basis limit and ωB97M-V's solvation. The separate reactants are the cluster alone, and the etchant with its waters, each at 1 mol/L but for water, which is pure. Every method's barrier is along the path whose top is the lowest found by ωB97M-V, though it may start from a minimum beside that path, and every method's highest free energy is on that same path, which needn't be the lowest by the other methods. These calculations missed their check against measurements. ωB97M-V's barriers are 13 kJ/mol (17%) off on average for molecules in water, and order 49 of 53 clearly different pairs rightly, but its differences are about as far off as the measured ones are large. Against films' etch rates it's 27 kJ/mol (30%) off for Si, Ge and their compounds, and 44 (54%) too low for metals' oxides. It orders only 24 of 35 clear pairs of films rightly, and wrongly makes nitride faster than silica in dilute HF, and Ge slower than Si in H₂O₂.", "The etchant's parts start together, and the cost of bringing them together from a dilute bath is left out."], "members": [{"member": "Si(OH)₃–SiH₃", "note": "Associative. Its zero leaves out the coming together of HF and H₃O⁺ from a dilute bath, whose free energy is +21 kJ/mol by ωB97M-V at 1 mol/L, from three waters round each.", "ωB97M-V": 94.3, "PBE0-D3(BJ)": 100.4, "r²SCAN-D4": 98.8, "LC-ωPBE-D3(BJ)": 118.8, "CCSD(T)": 103.2, "ωB97M-V in C-PCM": 119.4}, {"member": "Si(SiH₃)(OH)₂–SiH₃", "note": "Associative. Its zero leaves out the coming together of HF and H₃O⁺ from a dilute bath, whose free energy is +21 kJ/mol by ωB97M-V at 1 mol/L, from three waters round each.", "ωB97M-V": 87.6, "PBE0-D3(BJ)": 95.4, "r²SCAN-D4": 91.8, "LC-ωPBE-D3(BJ)": 111.2, "ωB97M-V in C-PCM": 113.0}, {"member": "Si(SiH₃)₂(OH)–SiH₃", "note": "Associative. Its zero leaves out the coming together of HF and H₃O⁺ from a dilute bath, whose free energy is +21 kJ/mol by ωB97M-V at 1 mol/L, from three waters round each. Its record lists a doubt.", "ωB97M-V": 119.1, "PBE0-D3(BJ)": 126.0, "r²SCAN-D4": 125.9, "LC-ωPBE-D3(BJ)": 141.4, "ωB97M-V in C-PCM": 142.6}, {"member": "Si(SiH₃)₃–SiH₃", "note": "Direct. Its zero leaves out the coming together of HF and H₃O⁺ from a dilute bath, whose free energy is +21 kJ/mol by ωB97M-V at 1 mol/L, from three waters round each.", "ωB97M-V": 170.5, "PBE0-D3(BJ)": 178.2, "r²SCAN-D4": 176.4, "LC-ωPBE-D3(BJ)": 186.5, "ωB97M-V in C-PCM": 193.1}], "agreement": {"margin": 4.0, "all methods": {"on_each_member's_sign": {"agree": 4, "disagree": 0}, "on_each_pair's_order": {"agree": 6, "disagree": 0}}, "PBE0-D3(BJ) against ωB97M-V": {"on_each_member's_sign": {"agree": 4, "disagree": 0}, "on_each_pair's_order": {"agree": 6, "disagree": 0}, "mean_difference": 7.13, "mean_absolute_difference_as_percent_of_the_mean_size": 6.0, "mean_absolute_difference_in_changes_between_members_as_percent_of_their_mean_size": 2.2}, "r²SCAN-D4 against ωB97M-V": {"on_each_member's_sign": {"agree": 4, "disagree": 0}, "on_each_pair's_order": {"agree": 6, "disagree": 0}, "mean_difference": 5.35, "mean_absolute_difference_as_percent_of_the_mean_size": 4.5, "mean_absolute_difference_in_changes_between_members_as_percent_of_their_mean_size": 3.4}, "LC-ωPBE-D3(BJ) against ωB97M-V": {"on_each_member's_sign": {"agree": 4, "disagree": 0}, "on_each_pair's_order": {"agree": 6, "disagree": 0}, "mean_difference": 21.6, "mean_absolute_difference_as_percent_of_the_mean_size": 18.3, "mean_absolute_difference_in_changes_between_members_as_percent_of_their_mean_size": 9.8}, "ωB97M-V in C-PCM against ωB97M-V": {"on_each_member's_sign": {"agree": 4, "disagree": 0}, "on_each_pair's_order": {"agree": 6, "disagree": 0}, "mean_difference": 24.2, "mean_absolute_difference_as_percent_of_the_mean_size": 20.5, "mean_absolute_difference_in_changes_between_members_as_percent_of_their_mean_size": 3.7}}}, {"quantity": "the path's highest free energy above the separate reactants at 25 °C, in kJ/mol", "methods_and_checks": ["Each cluster is a free molecule, whose name gives the bond that breaks after a dash, or as atoms 1 and 2 of its SMILES, and one step's rate isn't a film's etch rate. The functionals' values are def2-TZVPD single points by PySCF 2.15.1, in SMD water unless another continuum is named, on B3LYP-D4's structures, which a learned potential proposed, and with B3LYP-D4's vibrations. Any CCSD(T) is Psi4 1.11's DLPNO, with MP2's correction to the basis limit and ωB97M-V's solvation. The separate reactants are the cluster alone, and the etchant with its waters, each at 1 mol/L but for water, which is pure. Every method's barrier is along the path whose top is the lowest found by ωB97M-V, though it may start from a minimum beside that path, and every method's highest free energy is on that same path, which needn't be the lowest by the other methods. These calculations missed their check against measurements. ωB97M-V's barriers are 13 kJ/mol (17%) off on average for molecules in water, and order 49 of 53 clearly different pairs rightly, but its differences are about as far off as the measured ones are large. Against films' etch rates it's 27 kJ/mol (30%) off for Si, Ge and their compounds, and 44 (54%) too low for metals' oxides. It orders only 24 of 35 clear pairs of films rightly, and wrongly makes nitride faster than silica in dilute HF, and Ge slower than Si in H₂O₂.", "The etchant's parts start together, and the cost of bringing them together from a dilute bath is left out."], "members": [{"member": "Si(OH)₃–SiH₃", "ωB97M-V": 94.3, "PBE0-D3(BJ)": 100.4, "r²SCAN-D4": 98.8, "LC-ωPBE-D3(BJ)": 118.8, "CCSD(T)": 103.2, "ωB97M-V in C-PCM": 119.4}, {"member": "Si(SiH₃)(OH)₂–SiH₃", "ωB97M-V": 87.6, "PBE0-D3(BJ)": 95.4, "r²SCAN-D4": 91.8, "LC-ωPBE-D3(BJ)": 111.2, "ωB97M-V in C-PCM": 113.0}, {"member": "Si(SiH₃)₂(OH)–SiH₃", "ωB97M-V": 119.1, "PBE0-D3(BJ)": 126.0, "r²SCAN-D4": 125.9, "LC-ωPBE-D3(BJ)": 141.4, "ωB97M-V in C-PCM": 142.6}, {"member": "Si(SiH₃)₃–SiH₃", "ωB97M-V": 170.5, "PBE0-D3(BJ)": 178.2, "r²SCAN-D4": 176.4, "LC-ωPBE-D3(BJ)": 186.5, "ωB97M-V in C-PCM": 193.1}], "agreement": {"margin": 4.0, "all methods": {"on_each_member's_sign": {"agree": 4, "disagree": 0}, "on_each_pair's_order": {"agree": 6, "disagree": 0}}, "PBE0-D3(BJ) against ωB97M-V": {"on_each_member's_sign": {"agree": 4, "disagree": 0}, "on_each_pair's_order": {"agree": 6, "disagree": 0}, "mean_difference": 7.13, "mean_absolute_difference_as_percent_of_the_mean_size": 6.0, "mean_absolute_difference_in_changes_between_members_as_percent_of_their_mean_size": 2.2}, "r²SCAN-D4 against ωB97M-V": {"on_each_member's_sign": {"agree": 4, "disagree": 0}, "on_each_pair's_order": {"agree": 6, "disagree": 0}, "mean_difference": 5.35, "mean_absolute_difference_as_percent_of_the_mean_size": 4.5, "mean_absolute_difference_in_changes_between_members_as_percent_of_their_mean_size": 3.4}, "LC-ωPBE-D3(BJ) against ωB97M-V": {"on_each_member's_sign": {"agree": 4, "disagree": 0}, "on_each_pair's_order": {"agree": 6, "disagree": 0}, "mean_difference": 21.6, "mean_absolute_difference_as_percent_of_the_mean_size": 18.3, "mean_absolute_difference_in_changes_between_members_as_percent_of_their_mean_size": 9.8}, "ωB97M-V in C-PCM against ωB97M-V": {"on_each_member's_sign": {"agree": 4, "disagree": 0}, "on_each_pair's_order": {"agree": 6, "disagree": 0}, "mean_difference": 24.2, "mean_absolute_difference_as_percent_of_the_mean_size": 20.5, "mean_absolute_difference_in_changes_between_members_as_percent_of_their_mean_size": 3.7}}}]}